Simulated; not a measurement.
{"material": "amorphous Si₄₁Al₃₁Sr₁₉Y₉ oxide", "family": "silicate, aluminate and oxynitride glasses", "design": {"Al": 31, "Mg": 0, "Sr": 19, "La": 0, "Y": 9, "Sc": 0, "Ta": 0, "Ti": 0, "nitrogen": 0}, "nominal_atomic_percent": {"Si": 15.71, "Al": 11.88, "Sr": 7.28, "Y": 3.45, "O": 61.69}, "method": "One small cell of this glass, which a learned potential quenched from the melt. r²SCAN in the DFT code relaxed the atoms without spin, in a cell whose volume the potential had set, and HSE06 was run on the result. A gap lies between a cell's highest filled and lowest empty levels at Γ, so tail and defect states count. The formation energy is from the elements' crystals and O₂ and N₂ molecules, with no correction. The quench is many orders of magnitude faster than any real melt's, and the glass has no hydrogen or pores, so a deposited film may be denser or lighter. This composition may crystallise or unmix when it is really melted.", "check_against_measurements": "None of these values has been checked against measurements.", "atoms_in_the_cell": {"Al": 9, "O": 48, "Si": 12, "Sr": 6, "Y": 3}, "shows_crystalline_order": false, "formation_energy_ev_per_atom": -3.18, "r2scan_gap_ev": 4.44, "hse06_gap_ev": 5.493, "relaxation": {"converged": true, "steps": 7, "energy_change_ev": -0.072, "largest_force_left_ev_per_angstrom": 0.024}, "structure_from_the_learned_potential": {"cubic_cell_side_angstrom": 10.344, "positions_angstrom": {"Al": [[1.928, 2.377, 2.14], [9.406, 1.746, 1.965], [10.164, 4.007, 4.047], [3.975, 4.413, 4.136], [1.172, 3.634, 6.983], [6.9, 2.451, 0.38], [2.615, 8.981, 9.154], [8.627, 4.723, 9.389], [4.281, 4.183, 1.64]], "O": [[3.369, 0.98, 5.809], [7.144, 8.876, 6.684], [9.99, 1.719, 0.321], [2.202, 8.938, 5.658], [8.129, 6.111, 10.302], [0.44, 5.5, 3.326], [7.13, 7.141, 2.126], [1.063, 5.436, 7.233], [2.431, 8.312, 2.536], [0.823, 2.625, 8.35], [1.025, 9.44, 8.636], [2.002, 2.722, 0.412], [5.079, 7.118, 7.234], [4.048, 4.922, 8.852], [4.846, 3.117, 5.014], [5.092, 5.013, 2.948], [3.159, 5.823, 4.847], [7.608, 1.001, 5.525], [8.785, 9.764, 9.127], [7.745, 2.231, 1.914], [9.84, 6.821, 5.613], [8.215, 9.701, 1.449], [2.226, 0.706, 2.569], [6.794, 8.426, 10.107], [9.897, 7.983, 2.815], [5.371, 6.463, 0.275], [6.661, 0.762, 10.135], [10.233, 4.332, 10.103], [2.997, 9.795, 0.32], [3.606, 9.712, 7.882], [0.305, 2.774, 2.801], [9.776, 0.381, 3.056], [2.937, 7.228, 9.346], [5.163, 2.18, 7.442], [3.165, 5.408, 0.934], [2.917, 3.492, 6.67], [5.236, 2.938, 0.863], [4.595, 9.862, 2.462], [6.423, 7.006, 4.965], [0.413, 3.174, 5.504], [7.559, 3.379, 9.404], [8.858, 5.125, 7.645], [4.845, 9.099, 5.52], [9.561, 9.777, 6.594], [8.48, 4.352, 4.397], [3.135, 3.409, 2.874], [8.14, 9.141, 4.244], [9.836, 7.499, 8.137]], "Si": [[9.939, 6.233, 7.113], [7.614, 9.804, 10.25], [0.565, 2.829, 9.94], [9.013, 9.325, 2.824], [6.911, 6.994, 0.535], [9.889, 9.145, 8.131], [3.929, 6.044, 9.98], [5.9, 7.944, 6.157], [4.1, 2.411, 6.297], [3.502, 9.703, 6.261], [3.056, 9.747, 1.978], [8.087, 9.849, 5.782]], "Sr": [[0.728, 6.334, 0.989], [0.891, 0.791, 4.951], [7.384, 3.188, 6.593], [4.083, 1.56, 9.507], [5.996, 1.258, 3.403], [4.874, 7.433, 3.089]], "Y": [[8.272, 6.441, 3.925], [3.358, 5.88, 7.103], [1.363, 7.26, 4.256]]}}, "structure_relaxed_by_dft": {"cubic_cell_side_angstrom": 10.344, "positions_angstrom": {"Al": [[1.918, 2.378, 2.118], [9.407, 1.74, 1.959], [10.155, 4.002, 4.042], [3.956, 4.428, 4.119], [1.164, 3.652, 6.98], [6.926, 2.459, 0.381], [2.611, 8.979, 9.162], [8.632, 4.72, 9.379], [4.302, 4.177, 1.633]], "O": [[3.367, 1.001, 5.825], [7.145, 8.872, 6.678], [9.975, 1.719, 0.311], [2.2, 8.962, 5.652], [8.115, 6.104, 10.279], [0.439, 5.491, 3.31], [7.141, 7.125, 2.114], [1.058, 5.454, 7.231], [2.461, 8.313, 2.553], [0.778, 2.629, 8.329], [1.016, 9.417, 8.626], [2.01, 2.704, 0.381], [5.078, 7.133, 7.252], [4.086, 4.931, 8.842], [4.823, 3.153, 5.041], [5.093, 5.008, 2.942], [3.153, 5.832, 4.846], [7.594, 0.998, 5.514], [8.792, 9.755, 9.144], [7.756, 2.253, 1.924], [9.83, 6.793, 5.598], [8.229, 9.702, 1.455], [2.208, 0.708, 2.567], [6.782, 8.43, 10.109], [9.908, 7.986, 2.818], [5.375, 6.444, 0.297], [6.691, 0.768, 10.148], [10.233, 4.326, 10.105], [2.973, 9.795, 0.326], [3.598, 9.712, 7.888], [0.296, 2.783, 2.778], [9.767, 0.387, 3.078], [2.948, 7.228, 9.349], [5.156, 2.181, 7.455], [3.173, 5.389, 0.913], [2.913, 3.514, 6.703], [5.252, 2.93, 0.858], [4.595, 9.911, 2.449], [6.405, 7.002, 4.975], [0.45, 3.175, 5.482], [7.566, 3.375, 9.386], [8.867, 5.098, 7.632], [4.834, 9.102, 5.528], [9.548, 9.776, 6.591], [8.478, 4.332, 4.403], [3.135, 3.407, 2.849], [8.135, 9.131, 4.244], [9.796, 7.492, 8.113]], "Si": [[9.923, 6.223, 7.102], [7.617, 9.796, 10.266], [0.565, 2.816, 9.925], [9.015, 9.324, 2.833], [6.91, 6.995, 0.525], [9.876, 9.13, 8.123], [3.942, 6.043, 9.976], [5.89, 7.954, 6.169], [4.09, 2.438, 6.324], [3.5, 9.719, 6.267], [3.057, 9.757, 1.984], [8.073, 9.847, 5.771]], "Sr": [[0.748, 6.298, 1.006], [0.917, 0.79, 4.949], [7.39, 3.157, 6.66], [4.154, 1.481, 9.53], [5.988, 1.327, 3.411], [4.898, 7.469, 3.077]], "Y": [[8.256, 6.412, 3.933], [3.354, 5.908, 7.128], [1.368, 7.248, 4.253]]}}, "run_times": ["a learned potential's quench at 7 K/ps in LAMMPS, 4 melts to a run, 4 runs (399 to 402 atoms): 4,333 to 4,568 s each on 4 vCPUs (AMD EPYC).", "a learned potential's quench of 6 small cells in LAMMPS (78 atoms): 253 s on 4 vCPUs (AMD EPYC).", "r²SCAN relaxation, 6 runs (76 to 81 atoms): 38 to 66 s each on 16 vCPUs (AMD EPYC, Intel Xeon).", "r²SCAN single point, 6 runs (76 to 81 atoms): 10 to 12 s each on 16 vCPUs (AMD EPYC, Intel Xeon).", "HSE06 single point, 6 runs (76 to 81 atoms): 18 to 26 s each on 16 vCPUs (AMD EPYC, Intel Xeon)."]}